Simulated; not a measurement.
{"series": "Pairs of Ge on a site of Y with a defect on a site of Y in bixbyite Y2O3, at the charge -2", "what_changes": "the partner", "about": "These values are gathered from the members' own records, and the series may have further members that aren't given here. A pair of members is compared in the methods that have both. The methods disagree on it if two put it in opposite orders, each by more than any stated margin, and it's otherwise too close to tell if one is within that margin. Signs are counted likewise. A percentage is null where the mean size is within the margin. Agreement between methods doesn't show that they're right.", "quantities": [{"quantity": "the relaxation volume with the Fermi level tied to the valence band's edge, in Å³", "methods_and_checks": ["Plane-wave PAW DFT, from supercells' stresses, with each method on its own lattice. Against measurements, and as a share of their mean size, HSE06 missed the volumes of 12 dopants in Si, Ge, GaAs and diamond by 20% on average, the pressure shifts of 16 levels in Si, Ge, GaAs and InP by 19%, and the traceless dipoles of 6 defects in Si and diamond by 26%, with every clear sign right. Most of those levels' shifts are largely the band's own. No other host was checked, and so no oxide or nitride."], "members": [{"member": "Ge on a site of Y", "HSE06": 10.0, "DD-r²SCAN": 8.6, "r²SCAN": 9.0}, {"member": "Hf on a site of Y", "HSE06": 5.1, "DD-r²SCAN": 4.2, "r²SCAN": 4.1}, {"member": "Si on a site of Y", "HSE06": 5.2, "DD-r²SCAN": 4.1, "r²SCAN": 4.2}, {"member": "Zr on a site of Y", "HSE06": 5.7, "DD-r²SCAN": 4.9, "r²SCAN": 5.1}, {"member": "a vacancy of Y", "HSE06": 5.3, "DD-r²SCAN": 4.3, "r²SCAN": 4.2}], "agreement": {"margin": 0.7, "all methods": {"on_each_member's_sign": {"agree": 5, "disagree": 0}, "on_each_pair's_order": {"agree": 4, "disagree": 0, "too_close_to_tell": 6}}, "DD-r²SCAN against HSE06": {"on_each_member's_sign": {"agree": 5, "disagree": 0}, "on_each_pair's_order": {"agree": 4, "disagree": 0, "too_close_to_tell": 6}, "mean_difference": -1.04, "mean_absolute_difference_as_percent_of_the_mean_size": 16.6, "mean_absolute_difference_in_changes_between_members_as_percent_of_their_mean_size": 13.6}, "r²SCAN against HSE06": {"on_each_member's_sign": {"agree": 5, "disagree": 0}, "on_each_pair's_order": {"agree": 4, "disagree": 0, "too_close_to_tell": 6}, "mean_difference": -0.94, "mean_absolute_difference_as_percent_of_the_mean_size": 15.0, "mean_absolute_difference_in_changes_between_members_as_percent_of_their_mean_size": 9.7}}}]}